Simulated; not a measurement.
{"formula": "BaV2O2F8", "space_group": "P-1", "property": "band gap", "method": {"name": "HSE06, without phonons or spin–orbit coupling, but for the values that name the coupling", "program": "dft"}, "notes": ["HSE06's band edges were sought on its k-mesh, at points where the ground state's bands lie at or near their edges, and where its own levels pointed to a narrower gap. So a place that symmetry doesn't fix is usually taken from those bands, and is only rough.", "Coordinates of k are in the reciprocal axes of the conventional cell."], "caution": "The crystal's structure or ground state is in some doubt; see the notes after the results.", "structure": {"cell": {"a": 4.838, "b": 5.926, "c": 6.603, "alpha": 107.63, "beta": 107.34, "gamma": 93.85}, "sites": [["Ba", "1a", 0, 0, 0], ["V", "2i", 0.3256, 0.3494, 0.7151], ["O", "2i", 0.3539, 0.2678, 0.4745], ["F", "2i", -0.0325, 0.2023, 0.6722], ["F", "2i", 0.1896, 0.626, 0.7365], ["F", "2i", 0.3119, 0.4667, 0.0977], ["F", "2i", 0.5414, 0.8891, 0.1761]], "relaxed_in": "r²SCAN+rVV10", "starting_structure": "a guess, made by putting other elements into another crystal's structure, and relaxing or resizing it with learned potentials"}, "values": {"band_gap_eV": 5.21, "gap_type": "indirect, but nearly direct", "valence_top_at": "near k = (0.23, 0.37, −0.47)", "conduction_bottom_at": "zone-boundary point k = (0.5, 0, −0.5)", "least_direct_gap_eV": 5.23, "least_direct_gap_at": "zone-boundary point k = (0.5, 0, −0.5)", "band_gap_with_spin_orbit_eV": 5.21}, "ground_state": {"method": "r²SCAN+rVV10", "program": "dft", "energy_above_hull_meV_per_atom": 0, "band_gap_eV": 3.62, "magnetic_order": "none"}, "notes_on_the_results": {"notes": ["Spin–orbit coupling doesn't change the gap in r²SCAN on this structure, and so is taken not to change HSE06's.", "The remaining notes are on the crystal's structure and ground state.", "The crystal's strongest bonds, judged by their lengths, formed layers before its relaxation, and now form a three-dimensional network."], "on_the_method": {"known_error": "In our tests on 35 oxides of early transition metals to which it gave over 4 eV, HSE06's gap was always wider than the measured one, mostly an edge of absorption, by 1.0 eV on average."}}, "run_times": {"this_property": ["HSE06 single point with band energies (13 atoms, 36 k-points, bands at 7 k-points): 19 s on 16 vCPUs (AMD EPYC).", "r²SCAN single point (13 atoms, 48 k-points): 10 s on 4 vCPUs (AMD EPYC).", "r²SCAN single point (13 atoms, 270 k-points): 11 s on 16 vCPUs (AMD EPYC).", "r²SCAN single point with band energies (13 atoms, 48 k-points, bands at 204 k-points): 11 s on 16 vCPUs (AMD EPYC).", "r²SCAN single point with band energies, 2 runs (13 atoms, 48 k-points): 21 s (bands at 15 k-points) and 25 s (bands at 38 k-points) on 4 vCPUs (Intel Xeon).", "r²SCAN+SOC single point with band energies (13 atoms, 48 k-points, with a search for the band edges over many further k-points): 16 s on 16 vCPUs (AMD EPYC).", "Together these used 19 vCPU-minutes.", "Of these, the runs added for a study of the band edges with spin–orbit coupling (methods run: r²SCAN, r²SCAN+SOC) used 14 vCPU-minutes.", "A calculation may also rest on runs that weren't added for it."]}}